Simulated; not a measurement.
{"property": "structure and energy of a dislocation's core", "host": "BP", "host_structure": "zinc-blende", "dislocation": "perfect 60° dislocation", "burgers_vector": "1/2⟨110⟩, 3.21 Å long", "line": "⟨110⟩", "glide_plane": "{111}", "form": "glide set, with a 5/7 ring and a single period (rings as seen along the line)", "series": "The perfect 60° dislocation by host and by form, and the dislocations of BP.", "cell": "A periodic cell of 288 atoms, 6.4 Å long along the line, has two straight dislocations of opposite sign. Each lies 16 Å from the nearest other, and the cell was strained to cancel its mean stress, except along the line. They were begun undissociated, and the cell is too small for widely split partials. The two cores are chemically unlike, and can carry opposite charges, which shifts each one's electrostatic potential.", "method": "Plane-wave PAW DFT, at 0 K, with no vibrations or spin–orbit coupling. Every run has a cutoff of 330 eV (the middle of its fade, and below the program's default for many elements) and Gaussian smearing of 0.01 eV. r²SCAN relaxed the structures, at its own lattice. The values in HSE06 and a dielectric-dependent r²SCAN hybrid (11.4% exact exchange, which is 1/ε∞ in r²SCAN) are single points on those. Each supercell's energy follows the DFT code's search for lower electronic states, magnetic ones included. Forces are under 0.005 eV/Å on a 1×1×2 k-mesh that is shifted by a quarter step. The final energies and bands are on Γ-centred meshes, of 1×1×6 in r²SCAN, and 1×1×4 in HSE06 and the dielectric-dependent r²SCAN hybrid.", "search": "Classical potentials, fitted to other crystals of this sort or to this one, relaxed 9527 starts from elasticity, some after heating. DFT relaxed 4 of their low or well-known forms. The learned potential PET-MAD then relaxed 320 random leaps from the lowest, and DFT relaxed 2 of its other forms. Only neutral, stoichiometric cells of this period were tried.", "definition": "Energies are for each Å of one dislocation, as the mean of the two. The excess is over the same atoms in the perfect crystal, and depends on this cell. The core's energy is that less the array's anisotropic elastic energy, such that a lone dipole of width d along x has 2 E_core + 2 K ln(d/b). So it depends on the choice of b as the core's radius. The excess volume is the cell's over the crystal's for the same atoms, at the crystal's length along the line. It includes the change that would cancel the relaxation's leftover stress, by linear elasticity. Forms are compared by the core's energy, with r²SCAN's elastic energies in every method.", "known_errors": "This kind of calculation missed its check against measurements. Only 4 of 11 HSE06 level depths were within a factor of 1.5 (median error 61%), and those of partials in CdTe, ZnSe and GaN, which charge each other in these cells, were 680–850% too deep. r²SCAN matched 9 of 11 imaged forms, no better than guessing, missing AlN's edge and GaN's mixed core. Two spacings in CdTe were 1% and 11% too wide. Energies and bond lengths are unchecked. For the lowest forms of 12 partials and Lomer dislocations, a cell with 1.8 times the atoms changed the core's energy by 0.005 eV/Å (2%) on average, and the array's HSE06 gap by 0.05 eV (5%). Split and metallic cores can change several times as much. In 19 random cases, twice as many leaps from another seed found a lower form twice, by up to 0.015 eV/Å (4%), and once missed the first search's, by 0.07 eV/Å (12%). In 58 tests of r²SCAN, PBEsol and RPBE on small cells, these settings gave forces within 0.5% of those at 600 eV with the default cores.", "doubts": ["Some of these results are doubtful; see the notes after them."], "excess_energy_eV_per_ang": {"r²SCAN": 2.073, "HSE06": 2.11, "dielectric-dependent r²SCAN hybrid": 2.132}, "agreement": "They span 0.059 eV/Å, or 3% of their mean size.", "in_r²SCAN": {"core_energy_eV_per_ang": 0.696, "elastic_energy_eV_per_ang": 1.377, "prefactor_K_eV_per_ang": 0.971, "excess_volume_ang3_per_ang": 2.1, "crystal": {"lattice_ang": {"a": 4.536}, "stiffness_GPa": {"C11": 362, "C12": 73, "C44": 198}}}, "forms": {"energy_over_r²SCAN's_lowest_form_eV_per_ang": {"glide set, with a 5/7 ring and a single period (rings as seen along the line)": {"r²SCAN": 0.0, "HSE06": 0.0, "dielectric-dependent r²SCAN hybrid": 0.0}, "another bonding, which relaxed from the start 'shuffle set, reconstructed', split or spread over 6 Å": {"r²SCAN": 0.236, "HSE06": 0.249, "dielectric-dependent r²SCAN hybrid": 0.247}, "another bonding, which relaxed from the start 'shuffle set, with a fivefold column'": {"r²SCAN": 0.341, "HSE06": 0.383, "dielectric-dependent r²SCAN hybrid": 0.361}}, "agreement": "No method puts another form more than 0.005 eV/Å below r²SCAN's lowest.", "caution": "Some of these results are doubtful; see the notes after them.", "starts_that_gave_no_form_of_their_own": {"glide set, with a 5/7 ring and its core atoms paired along the line": "It became like the form: glide set, with a 5/7 ring and a single period (rings as seen along the line)."}, "notes_on_the_results": {"caution": ["The forms' two cores ended from 14 to 18 Å apart along x. The elastic term makes up for that only roughly: one 60° core of Si differed by 0.06 eV/Å (18%) between 17 and 21 Å."]}}, "Kohn_Sham_levels": {"about": "In eV above the perfect crystal's valence edge, as the potential at the atoms farthest from the cores places it, and at the mesh's k-points. They include the shifts from the array's strain. Where has_gap is false, bands overlap or are partly filled. bands has up to four filled and four empty ones that reach into the gap (in a magnetic cell each is one spin's), each as its lowest and highest level, its filling, and at its end nearest mid-gap its shares within 2.3 bonds of the B core and the P core (where an even spread gives 0.11).", "r²SCAN": {"crystal's_gap": 1.42, "highest_filled_level": 0.66, "lowest_empty_level": 0.72, "has_gap": false, "sum_of_the_moments'_sizes_muB": 0.82}, "HSE06": {"crystal's_gap": 1.96, "highest_filled_level": 0.95, "lowest_empty_level": 0.95, "has_gap": false, "sum_of_the_moments'_sizes_muB": 0.44, "bands": [[-0.25, 0.14, 1.0, 0.12, 0.06], [-0.25, 0.14, 1.0, 0.12, 0.06], [-0.25, 0.77, 1.0, 0.0, 0.89], [-0.25, 1.13, 0.75, 0.0, 0.81], [0.95, 1.66, 0.25, 0.85, 0.0], [1.27, 2.07, 0.0, 0.83, 0.0], [1.51, 1.77, 0.0, 0.09, 0.13], [1.51, 2.07, 0.0, 0.08, 0.13]]}, "dielectric-dependent r²SCAN hybrid": {"crystal's_gap": 2.0, "highest_filled_level": 0.84, "lowest_empty_level": 1.04, "has_gap": true, "sum_of_the_moments'_sizes_muB": 1.4}}, "structure_in_r²SCAN": {"about": "z is along the line, and y normal to {111}. The atoms nearest to a core are given as element, x, y and z in Å from its middle, and Löwdin charge in e (less the cell's mean). Atoms count as bonded within 1.2 times the crystal's bond, and like ones that share no unlike neighbour within 1.22 times their covalent radii's sum and 1.4 bonds (1.5 if both lack a neighbour). A core is named after the element of most of its oddly bonded atoms.", "cell_ang": [[15.23, -15.82, -0.76], [18.14, 15.82, 0.55], [0.0, 0.0, 6.42]], "B core": {"period_ang": 3.21, "in_6.42_ang_of_line": {"rings_of_3_4_5_or_7_atoms": {"5": 2, "7": 6}, "atoms_without_their_four_usual_neighbours": {"B bonded to 1 B and 2 P": 2, "B bonded to 1 B and 3 P": 2}}, "shortest_and_longest_bonds_ang": {"B–P": [1.87, 2.17], "B–B": [1.69, 1.69]}, "least_and_greatest_bond_angle_deg": [97, 140], "least_and_greatest_Voronoi_volume_percent_over_the_crystal's": [-10.1, 17.4], "electron's_potential_energy_around_it_over_the_far_atoms'_eV": 0.01, "atoms": ["B -0.43 0.60 5.09 -0.30", "B -0.43 0.60 1.89 -0.30", "B 1.16 0.47 5.63 -0.59", "B 1.16 0.47 2.42 -0.59", "P 1.92 -0.36 0.78 0.64", "P 1.92 -0.36 3.99 0.64", "P -2.02 -0.41 1.78 0.62", "P -2.02 -0.41 4.99 0.62", "P -0.79 2.38 1.31 0.69", "P -0.79 2.38 4.52 0.69", "B 1.53 -2.34 0.67 -0.56", "B 1.53 -2.34 3.88 -0.56", "B -1.62 -2.37 1.98 -0.57", "B -1.62 -2.37 5.19 -0.58", "P 1.72 2.34 5.85 0.69", "P 1.72 2.34 2.64 0.69", "P -0.54 -2.95 3.66 0.52", "P -0.54 -2.95 0.45 0.52", "B -3.05 0.22 0.13 -0.60", "B -3.05 0.22 3.33 -0.60", "B 0.94 3.07 4.30 -0.71", "B 0.94 3.07 1.09 -0.71", "B -1.71 2.97 6.16 -0.68", "B -1.71 2.97 2.95 -0.68"]}, "P core": {"period_ang": 3.21, "in_6.42_ang_of_line": {"rings_of_3_4_5_or_7_atoms": {"5": 2, "7": 6}, "atoms_without_their_four_usual_neighbours": {"P bonded to 2 B and 1 P": 2, "P bonded to 3 B and 1 P": 2}}, "shortest_and_longest_bonds_ang": {"B–P": [1.88, 2.24], "P–P": [2.19, 2.19]}, "least_and_greatest_bond_angle_deg": [89, 136], "least_and_greatest_Voronoi_volume_percent_over_the_crystal's": [-8.8, 22.4], "electron's_potential_energy_around_it_over_the_far_atoms'_eV": -0.03, "atoms": ["P 0.40 -1.00 0.18 0.27", "P 0.40 -1.00 3.38 0.27", "P -1.56 -0.92 5.62 0.59", "P -1.56 -0.92 2.41 0.59", "B 1.99 -0.08 2.97 -0.61", "B 1.99 -0.08 6.18 -0.61", "B -2.29 -0.10 4.03 -0.62", "B -2.29 -0.10 0.82 -0.62", "P 1.50 1.86 6.00 0.57", "P 1.50 1.86 2.80 0.57", "B 0.41 2.44 1.12 -0.53", "B 0.41 2.44 4.33 -0.53", "P -1.74 1.85 0.93 0.53", "P -1.74 1.85 4.13 0.53", "B 0.68 -2.87 3.48 -0.70", "B 0.68 -2.87 0.27 -0.70", "P 2.99 -0.72 4.66 0.64", "P 2.99 -0.72 1.45 0.64", "B -1.90 -2.81 2.18 -0.69", "B -1.90 -2.81 5.38 -0.69", "P -1.08 -3.51 0.52 0.71", "P -1.08 -3.51 3.72 0.71", "B -2.65 2.58 2.53 -0.58", "B -2.65 2.58 5.73 -0.58"]}}, "notes_on_the_results": {"doubts": ["In r²SCAN this cell has little or no gap, so its energy and structure may depend on the few k-points along the line, and a hybrid's gap or moments there can be false.", "The DFT code warned of gap_may_close in the dielectric-dependent r²SCAN hybrid.", "The DFT code warned of unstable_filling in HSE06."]}, "run_times": ["r²SCAN relaxations of a clean dipole's atoms and cell, in the DFT code, 4 runs (288 atoms): 1,146 to 2,836 s each on 8 vCPUs (AMD EPYC).", "r²SCAN band edges of a clean dipole, in the DFT code, 2 runs (288 atoms): 67 to 100 s each on 16 vCPUs (AMD EPYC).", "r²SCAN band edges of a clean dipole, in the DFT code (288 atoms): 42 s on one H200.", "r²SCAN single point of a clean dipole, with a search for lower electronic states, in the DFT code (288 atoms): 390 s on 16 vCPUs (AMD EPYC).", "HSE06 single point of a clean dipole, with a search for lower electronic states, in the DFT code (288 atoms): 28 s on one H200.", "dielectric-dependent r²SCAN hybrid single point of a clean dipole, with a search for lower electronic states, in the DFT code (288 atoms): 49 s on one H200.", "a search for other forms of the cores, with the learned potential PET-MAD, 2 runs (288 atoms): 448 to 595 s each on 16 vCPUs (AMD EPYC, Intel Xeon).", "r²SCAN single point of the perfect supercell, with a search for lower electronic states, in the DFT code (288 atoms): 88 s on 16 vCPUs (AMD EPYC).", "HSE06 single point of the perfect supercell, with a search for lower electronic states, in the DFT code (288 atoms): 17 s on one H200.", "dielectric-dependent r²SCAN hybrid single point of the perfect supercell, with a search for lower electronic states, in the DFT code (288 atoms): 36 s on one H100."]}